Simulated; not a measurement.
{"material": "Pnma LaLuO₃(100) on Fd-3m Co₃O₄(110)", "family": "junctions of semiconductors and insulators", "design": {"substrate": "Co3O4", "film": "LaLuO3", "fit": 1}, "method": "Our DFT code. r²SCAN+rVV10 with PAW at 480 eV and a dipole correction, on two stoichiometric slabs that meet at one interface, in vacuum. A metal's slab is about 12 Å thick, and another's about 18 to 22 Å, or less in the densest crystals. The learned potential PET-MAD, with D3, thins the strained film, relaxes each slab's far face, and searches the placings of a few stored endings. It moves a magnetic metal, and some other magnets, only as a whole, and those thin as a usual metal does. For up to three pairs of endings, DFT then relaxes up to 6 Å on each side of the interface, with the rest of the film rigid, and the same atoms of each slab alone. The values are those of the pair with the highest work of separation less the cost of its two cuts, which is the potential's less what the bare slabs gain in DFT. Band edges are the unstrained bulk crystals' in HSE06, plus spin–orbit shifts from r²SCAN in VASP where an element is as heavy as Cu (in a magnet, only with Se, Br, Te or I). They are lined up by the atoms' potentials in each slab's middle, and followed to the interface along any field there. Where a metal's carriers enter r²SCAN's own bands, they are read just behind the relaxed atoms. The crystals were relaxed once beforehand in VASP's r²SCAN+rVV10, and PET-MAD ranked their faces.", "check_against_measurements": {"summary": "The valence offsets were compared with published measurements on 103 pairs, whatever face was measured, and the conduction offsets on 40, many of them derived from measured gaps. They were 0.91 and 0.93 eV off (root mean square). Half of the valence offsets were within 0.38 eV, but 19 missed by over 1 eV, and the worst by 3.9 eV. Sorted afterwards, those with a face that is said to be made neutral by a partly filled plane, or with a warning of a field, did no better than predicting no change, and those with a gap of over 6 eV were about 1.2 eV off. The work and the dipole are unchecked. About a fifth of the library was added after this comparison: most of its magnets, ordered alloys and semimetals, every crystal of over 24 atoms, and those with Pr, Nd or a noble gas.", "properties": {"valence offset": {"bar": "missed, with a mean error in a change of 0.92 eV, against a bar of 0.35 and 1.76 for predicting no change", "least_change_taken_as_resolved": "0.95 eV"}, "conduction offset": {"bar": "missed, with a mean error in a change of 0.70 eV, against a bar of 0.35 and 1.42 for predicting no change", "least_change_taken_as_resolved": "0.95 eV"}}}, "known_limit": "Where our DFT code holds a lanthanide's 4f shell in the core, it uses pslibrary's PAW files with an added f projector. That projector was set by agreement with VASP, so a repeat in VASP isn't wholly independent. Our DFT code often warns that a k-mesh, which is shifted off Γ, lacks the crystal's symmetry. For 107 bulk crystals with that warning, the HSE06 gaps were within 0.1 eV of VASP's. Its effect on the slabs is untested.", "no_result": "The electrons did not reach self-consistency.", "run_times": ["structure search with the learned potential PET-MAD and D3 (182 atoms): 473 s on 16 vCPUs (AMD EPYC).", "r²SCAN+rVV10 potentials and edges of a bulk crystal in our DFT code (14 atoms): 15 s on 16 vCPUs (AMD EPYC).", "HSE06 band edges of a bulk crystal in our DFT code (14 atoms): 31 s on 16 vCPUs (AMD EPYC).", "r²SCAN+rVV10 potentials and edges of a bulk crystal in our DFT code (20 atoms): 13 s on 16 vCPUs (AMD EPYC).", "HSE06 band edges of a bulk crystal in our DFT code (20 atoms): 108 s on 60 vCPUs (AMD EPYC).", "r²SCAN+rVV10 relaxation of a slab in our DFT code, 2 runs (112 atoms): 1,249 to 3,458 s each on 16 vCPUs (AMD EPYC, Intel Xeon).", "r²SCAN+rVV10 relaxation of a slab in our DFT code (70 atoms): 165 s on 16 vCPUs (AMD EPYC).", "r²SCAN+rVV10 single point of a slab in our DFT code (70 atoms): 235 s on 16 vCPUs (Intel Xeon).", "r²SCAN+rVV10 single point of a slab in our DFT code (112 atoms): 987 s on 16 vCPUs (Intel Xeon)."]}